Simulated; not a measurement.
{"property": "ideal strength in uniaxial strain", "host": "PtAl2", "host_structure": "fluorite-type", "load": "uniaxial strain normal to (1 1 0)", "series": ["Ideal strengths of fluorite-type PtAl2", "The ideal strength of fluorite-type crystals in uniaxial strain normal to (1 1 0)"], "definition": "The crystal is stretched along z, the normal to (1 1 0), with that plane's lattice held, as in a film on a rigid substrate. Its atoms relax, and its planes may slide. The x axis is along [0 0 1]. The ideal strength is the first peak of the true stress against the engineering strain, along a path that keeps the cell's periodicity and the symmetry that the load leaves. It is an upper bound for a crystal with no defects, and real ones usually fail far below it.", "method": "r²SCAN, PBEsol and RPBE each relaxed the crystal and followed its own path, in VASP 6.6.1 (a patched build), in a cell of 3 atoms with 2,744 k-points and Methfessel–Paxton smearing of 0.2 eV. All values are from plane waves to 600 eV and the PAW datasets Pt_sv_GW and Al. Stresses were corrected for the basis's Pulay stress. An optimiser of ours relaxed whatever the load's symmetry leaves free, until what was left should change the stress by about 1% or 0.02 GPa, though a point, even the peak, can be some 6% high where the crystal is about to give way. The highest point was then nudged, within that symmetry, and relaxed again more tightly. A fall of under 2% or 0.12 GPa isn't counted as a peak. The peak is the highest calculated point, so its strain can be off by half a step, and its stress can be about 2% low. The runs had no spin, and at the highest stress a start from parallel moments found no lower state. r²SCAN's path was tested near its highest stress, and further back if it was unstable there. The test took the phonons by finite displacements (Phonopy), at the 8 wavevectors of a supercell of 24 atoms with 192 k-points, and long waves in every direction from the elastic constants under that stress. It misses instabilities at other wavevectors, and any that has healed by that strain. Wavevectors are in the conventional cell's reciprocal vectors. A long wave's stiffness isn't given where a phonon at Γ is imaginary. There is no spin–orbit coupling, zero-point motion or temperature.", "known_errors": "Values of this sort haven't been checked against measurements. In a sample of cases, a finer k-mesh with less smearing moved most peaks by under 1%, but several metals' by up to 7%. Where a curve pauses, the mesh can also decide whether that pause counts as the first peak, and so change the value severalfold. Single points in a second code, our DFT code, on the same structures gave most peak stresses within 2%, and all over 1 GPa within 6%. A metal's first slope is less certain than its peak. ", "peak_stress_GPa": {"r2SCAN": 25.9, "PBEsol": 24.9, "RPBE": 21.6}, "agreement": "The methods span 4.3 GPa, or 18% of their mean size.", "strain_at_the_peak_percent": {"r2SCAN": 24.0, "PBEsol": 22.4, "RPBE": 21.0}, "how_the_path_ends": {"r2SCAN, PBEsol and RPBE": "The stress passes through a smooth peak."}, "earlier_instability": "In r²SCAN the path becomes unstable at about 16.2% strain and 23.8 GPa, which is 92% of its highest stress, by a soft phonon at q = (0.5, -0.5, 0.5). Beyond that the crystal would leave this path. It may fail there, or turn into a less symmetric form that carries more, which wasn't followed.", "peak_stress_over_modulus_under_this_load_r2SCAN": 0.127, "unstrained_crystal": {"space_group": "Fm-3m (225)", "conventional_cell_to_which_the_indices_refer": {"r2SCAN": {"a_ang": 5.899}, "PBEsol": {"a_ang": 5.896}, "RPBE": {"a_ang": 5.977}}, "modulus_under_this_load_from_the_elastic_constants_r2SCAN_GPa": 205, "the_same_from_a_parabola_through_the_path's_first_three_points_r2SCAN_GPa": 207, "structure_r2SCAN": {"cell_ang": [[2.949, -2.086, 2.086], [2.949, 2.086, 2.086], [0.0, 0.0, 4.171]], "atoms_ang": ["Pt 0.000 0.000 0.000", "Al 1.475 0.000 2.086", "Al 4.424 0.000 6.257"]}}, "path_r2SCAN": {"columns": ["strain_percent", "stress_GPa", "energy_meV_per_atom", "volume_change_percent", "the_Pt–Al_bond_that_stretches_most_ang"], "rows": ["0.0 | 0.0 | 0.0 | 0.0 | 2.554", "1.2 | 2.45 | 1.6 | 1.2 | 2.569", "3.0 | 6.0 | 9.8 | 3.0 | 2.593", "6.0 | 11.5 | 38.0 | 6.0 | 2.635", "9.0 | 16.3 | 82.7 | 9.0 | 2.682", "12.0 | 20.2 | 141.3 | 12.0 | 2.732", "15.0 | 23.0 | 210.8 | 15.0 | 2.783", "18.0 | 24.9 | 287.9 | 18.0 | 2.838", "21.0 | 25.9 | 369.5 | 21.0 | 2.895", "24.0 | 25.9 | 452.7 | 24.0 | 2.955", "27.0 | 25.3 | 534.9 | 27.0 | 3.013"]}, "tests_of_stability_r2SCAN": {"columns": ["strain_percent", "lowest_phonon", "stiffness_of_the_softest_long_wave_GPa"], "rows": ["12.0 | 1.30 THz at q = (0.5, -0.5, 0.5) | 20.0", "15.0 | 0.85 THz at q = (0.5, -0.5, 0.5) | 14.2", "18.0 | 1.02i THz at q = (0.5, -0.5, 0.5) | –"]}, "path_PBEsol_strain_percent_and_stress_GPa": "0.0 -0.01; 1.2 2.36; 3.0 5.77; 6.0 11.0; 9.0 15.7; 12.0 19.4; 15.0 22.1; 18.0 24.0; 21.0 24.9; 22.4 24.9; 24.0 24.9; 27.0 24.2", "path_RPBE_strain_percent_and_stress_GPa": "0.0 0.01; 1.2 2.12; 3.0 5.18; 6.0 9.86; 9.0 14.0; 12.0 17.2; 15.0 19.6; 18.0 21.0; 21.0 21.6; 24.0 21.4; 27.0 20.5", "at_the_highest_stress_r2SCAN": {"space_group": "Immm (71)", "stresses_xx_yy_zz_yz_xz_xy_GPa_tension_positive": [10.3, 9.94, 25.9, 0.0, 0.0, 0.0], "bonds_in_the_cell_with_their_lengths_unstrained_and_here_ang": ["4 Pt–Al: 2.55 to 2.95", "4 Al–Al: 2.95 to 3.32", "1 Al–Al: 2.95 to 3.04", "4 Pt–Al: 2.55 to 2.58", "1 Al–Al: 2.95 to 2.86"], "structure": {"cell_ang": [[2.949, -2.086, 2.586], [2.949, 2.086, 2.586], [0.0, 0.0, 5.172]], "atoms_ang": ["Pt 0.000 0.000 0.000", "Al 1.429 0.000 2.586", "Al 4.470 0.000 7.758"]}}, "run_times": ["r²SCAN relaxation of the crystal, in VASP (3 atoms): 270 s on 16 vCPUs (AMD EPYC).", "r²SCAN relaxations along the path, in VASP (3 atoms): 1,133 s on 16 vCPUs (Intel Xeon).", "r²SCAN single point at the peak, and a trial of moments, in VASP (3 atoms): 587 s on 16 vCPUs (AMD EPYC).", "r²SCAN phonons and stiffness of the unstrained crystal, in VASP (24 atoms): 1,418 s on 32 vCPUs (AMD EPYC).", "r²SCAN phonons and stiffness of the strained crystal, in VASP, 3 runs (24 atoms): 5,325 to 8,277 s each on 32 vCPUs (AMD EPYC).", "PBEsol relaxation of the crystal, in VASP (3 atoms): 20 s on 16 vCPUs (Intel Xeon).", "PBEsol relaxations along the path, in VASP (3 atoms): 361 s on 16 vCPUs (AMD EPYC).", "RPBE relaxation of the crystal, in VASP (3 atoms): 33 s on 16 vCPUs (AMD EPYC).", "RPBE relaxations along the path, in VASP (3 atoms): 321 s on 16 vCPUs (Intel Xeon)."]}